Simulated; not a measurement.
{"material": "amorphous Ge₂₆Sb₁₀As₆Se₃₃.₆Te₂₄.₄", "family": "chalcogenide glasses", "design": {"Ge": 26, "As": 6, "Sb": 10, "Si": 0, "Ga": 0, "chalcogens": {"Se": 58, "Te": 42}}, "nominal_atomic_percent": {"Ge": 26, "Sb": 10, "As": 6, "Se": 33.64, "Te": 24.36}, "method": "One small cell of this glass, which a learned potential quenched from the melt. r²SCAN-D3 in the DFT code relaxed the atoms without spin, in a cell whose volume the potential had set, and HSE06 was run on the result. A gap lies between a cell's highest filled and lowest empty levels at Γ. The gap without tail states leaves about four orbitals per hundred atoms out of each band. The formation energy is from the elements' crystals, with no correction. The quench is many orders of magnitude faster than any real melt's, and the glass has no hydrogen or pores, so a deposited film may be denser or lighter. This composition may crystallise or unmix when it is really melted. In tests r²SCAN-D3 lowered the potential's resting cells by 20 to 75 meV/atom, so the potential's structures are approximate.", "check_against_measurements": "None of these values has been checked against measurements.", "atoms_in_the_cell": {"As": 4, "Ge": 21, "Sb": 8, "Se": 27, "Te": 20}, "shows_crystalline_order": false, "formation_energy_ev_per_atom": -0.071, "r2scan_gap_ev": 0.711, "r2scan_gap_without_tail_states_ev": 1.172, "hse06_gap_ev": 1.033, "hse06_gap_without_tail_states_ev": 1.524, "relaxation": {"converged": true, "steps": 11, "energy_change_ev": -2.256, "largest_force_left_ev_per_angstrom": 0.047}, "structure_from_the_learned_potential": {"cubic_cell_side_angstrom": 13.638, "positions_angstrom": {"As": [[7.518, 0.921, 7.563], [11.752, 10.467, 0.144], [0.893, 0.361, 10.327], [11.663, 12.6, 1.4]], "Ge": [[12.489, 4.872, 4.135], [4.37, 13.249, 3.131], [9.067, 11.023, 5.754], [7.898, 4.868, 3.78], [9.284, 1.254, 5.753], [11.917, 1.25, 6.359], [4.857, 1.256, 0.567], [5.851, 3.196, 5.529], [10.052, 7.746, 4.316], [10.202, 7.26, 1.9], [12.005, 4.268, 0.504], [1.553, 2.977, 5.606], [3.934, 1.619, 5.93], [0.334, 2.06, 2.374], [3.546, 11.836, 12.075], [3.908, 9.71, 8.447], [13.443, 0.761, 12.552], [11.951, 8.888, 5.383], [3.166, 8.093, 1.623], [12.054, 6.541, 9.033], [11.934, 11.848, 3.806]], "Sb": [[7.914, 8.714, 8.196], [4.32, 9.841, 4.22], [11.485, 3.375, 10.206], [0.499, 9.674, 8.602], [5.666, 2.269, 11.15], [9.221, 7.517, 11.898], [0.874, 7.306, 12.537], [2.376, 3.261, 9.013]], "Se": [[11.517, 3.003, 2.548], [2.767, 4.677, 6.886], [10.151, 5.16, 8.816], [7.695, 2.419, 4.003], [2.597, 7.896, 3.926], [9.466, 5.677, 5.399], [1.364, 11.722, 10.837], [11.214, 10.693, 6.789], [12.426, 6.566, 1.179], [3.558, 0.901, 12.19], [10.333, 4.146, 12.452], [7.577, 11.239, 7.571], [8.181, 9.21, 4.473], [11.078, 0.589, 12.453], [3.523, 1.768, 2.487], [3.859, 1.208, 8.309], [0.363, 13.004, 0.829], [1.263, 4.232, 3.482], [5.967, 12.965, 1.372], [13.322, 9.845, 3.712], [2.332, 10.684, 6.968], [2.706, 11.583, 3.079], [9.131, 12.923, 4.313], [13.516, 5.089, 10.245], [5.19, 13.234, 5.328], [12.781, 3.529, 6.427], [6.269, 3.02, 13.577]], "Te": [[1.516, 9.634, 0.334], [12.472, 13.606, 8.679], [5.539, 9.09, 1.738], [8.444, 5.438, 1.332], [9.124, 0.674, 9.61], [11.128, 11.706, 11.538], [2.953, 5.93, 0.268], [0.002, 0.099, 4.706], [2.426, 8.042, 9.925], [11.448, 8.64, 10.497], [5.391, 7.925, 7.258], [5.054, 11.635, 9.794], [4.186, 4.758, 10.502], [7.161, 9.106, 10.868], [7.12, 3.512, 7.777], [9.324, 9.405, 0.546], [5.449, 5.477, 4.363], [7.415, 13.407, 11.557], [0.631, 3.179, 13.309], [13.422, 7.251, 6.82]]}}, "structure_relaxed_by_dft": {"cubic_cell_side_angstrom": 13.638, "positions_angstrom": {"As": [[7.535, 1.089, 7.379], [11.845, 10.633, 0.189], [0.993, 0.325, 10.376], [11.584, 12.646, 1.557]], "Ge": [[12.309, 4.685, 4.125], [4.468, 13.229, 3.054], [9.096, 11.069, 5.724], [7.613, 4.869, 3.744], [9.207, 1.467, 5.458], [11.85, 1.067, 6.254], [4.971, 1.343, 0.474], [5.442, 3.335, 5.66], [9.993, 7.59, 4.406], [10.263, 7.115, 1.974], [11.869, 4.055, 0.432], [1.254, 3.032, 5.776], [3.721, 1.429, 5.88], [0.361, 2.025, 2.374], [3.871, 11.861, 12.275], [4.211, 9.641, 8.861], [13.246, 0.735, 12.449], [11.955, 8.729, 5.356], [3.318, 8.052, 1.839], [12.14, 6.729, 8.954], [11.962, 11.76, 3.891]], "Sb": [[8.051, 8.685, 8.151], [4.395, 9.873, 4.462], [11.346, 3.539, 10.103], [0.805, 10.403, 8.808], [5.495, 2.372, 10.695], [9.802, 7.389, 11.74], [1.289, 7.363, 12.577], [2.123, 3.203, 8.913]], "Se": [[11.421, 2.796, 2.45], [2.6, 4.794, 6.946], [10.013, 5.603, 8.988], [7.22, 2.493, 4.001], [2.635, 7.986, 4.138], [9.184, 5.589, 5.414], [1.519, 11.671, 11.081], [11.139, 10.441, 6.801], [12.365, 6.327, 1.085], [3.647, 0.799, 12.164], [10.121, 3.796, 12.461], [7.577, 11.192, 7.523], [8.334, 9.303, 4.285], [10.859, 0.635, 12.344], [3.548, 1.707, 2.365], [3.807, 1.187, 8.352], [0.189, 13.011, 0.751], [1.12, 4.231, 3.605], [6.075, 13.02, 1.275], [13.01, 9.521, 3.397], [2.762, 10.746, 7.19], [2.806, 11.565, 3.164], [8.955, 12.909, 4.258], [13.368, 5.2, 10.295], [5.438, 13.345, 5.193], [12.353, 3.479, 6.453], [6.159, 3.161, 13.308]], "Te": [[1.725, 9.625, 0.524], [12.856, 13.403, 8.584], [5.714, 8.988, 2.078], [8.395, 5.446, 1.333], [9.208, 0.742, 9.321], [10.925, 11.797, 11.611], [3.273, 5.942, 0.36], [0.144, 0.212, 4.552], [2.219, 8.038, 9.846], [11.848, 8.864, 10.419], [5.489, 7.776, 7.493], [5.577, 11.616, 10.162], [3.591, 4.61, 10.808], [7.633, 8.966, 10.917], [6.993, 3.629, 7.841], [9.567, 9.199, 0.485], [5.21, 5.582, 4.28], [7.45, 0.083, 11.385], [0.435, 3.207, 12.945], [13.489, 7.171, 6.744]]}}, "run_times": ["a learned potential's quench at 0.5 K/ps in LAMMPS, 4 melts to a run, 4 runs (399 to 401 atoms): 7,086 to 7,367 s each on 4 vCPUs (AMD EPYC).", "a learned potential's quench of 6 small cells in LAMMPS (80 atoms): 300 s on 4 vCPUs (AMD EPYC).", "r²SCAN-D3 relaxation, 6 runs (77 to 83 atoms): 137 to 340 s each on 16 vCPUs (AMD EPYC, Intel Xeon).", "r²SCAN-D3 single point, 6 runs (77 to 83 atoms): 11 to 29 s each on 16 vCPUs (AMD EPYC, Intel Xeon).", "HSE06 single point, 6 runs (77 to 83 atoms): 40 to 95 s each on 16 vCPUs (AMD EPYC, Intel Xeon)."]}